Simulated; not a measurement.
{"material": "P6₃/mmc YSF(10-10) on Pm-3m KMgF₃(110)", "family": "junctions of semiconductors and insulators", "design": {"substrate": "KMgF3", "film": "YSF", "fit": 1}, "method": "One abrupt interface between two stoichiometric slabs in vacuum, at 0 K, with the film strained to the substrate. Indices are on the axes of each space group's standard setting. Each crystal was relaxed beforehand in r²SCAN+rVV10 in VASP. The learned potential PET-MAD ranked its faces and endings, and with D3 chose the arrangement, and but for magnetic metals and some other magnets set the film's thinning and inner displacements and each slab's far face, which DFT holds as they are. r²SCAN+rVV10 in our DFT code (PAW, 480 eV, dipole correction) relaxed up to 6 Å on each side of the interface, and the same atoms of each slab alone, for up to three pairs of endings. The values are those of the pair with the highest work of separation less the cost of its two cuts, which is the potential's less what the bare slabs gain in DFT. Band edges are those of the unstrained bulk crystals in HSE06, plus any spin–orbit shift from r²SCAN in VASP, lined up by the atoms' potentials in each slab's middle, and followed to the interface along any field there.", "check_against_measurements": {"summary": "The valence offsets were compared with published measurements on 103 pairs, whatever face was measured, and the conduction offsets on 40, many of them derived from measured gaps. They were 0.91 and 0.93 eV off (root mean square). Half of the valence offsets were within 0.38 eV, but 19 missed by over 1 eV, and the worst by 3.9 eV. Sorted afterwards, those with a face that is said to be made neutral by a partly filled plane, or with a warning of a field, did no better than predicting no change, and those with a gap of over 6 eV were about 1.2 eV off. The work and the dipole are unchecked. About a fifth of the library was added after this comparison: most of its magnets, ordered alloys and semimetals, every crystal of over 24 atoms, and those with Pr, Nd or a noble gas.", "properties": {"valence offset": {"bar": "missed, with a mean error in a change of 0.92 eV, against a bar of 0.35 and 1.76 for predicting no change", "least_change_taken_as_resolved": "0.95 eV"}, "conduction offset": {"bar": "missed, with a mean error in a change of 0.70 eV, against a bar of 0.35 and 1.42 for predicting no change", "least_change_taken_as_resolved": "0.95 eV"}}}, "warnings": ["Nothing tests how far the two crystals would react in time, or whether this interface could be grown. Other faces, endings or oxygen contents can give very different values."], "caution": "Some of these results are doubtful; see the notes after them.", "substrate": {"formula": "KMgF3", "space_group": "Pm-3m", "lattice_lengths_A": [3.95, 3.95, 3.95], "face": "(110)", "cells_in_the_ending": 1, "outer_planes_before_relaxing": "F, KMgF at 1.4 Å, F₂ at 2.8 Å (the cut goes through a plane of F₂, and leaves it partly filled, with F)", "on_the_relaxed_bare_face": "each element's outermost atom lies at a depth of 0.0 Å for F, 1.0 Å for K and 1.3 Å for Mg", "hse06_gap_eV": 9.8, "r2scan_rvv10_gap_without_spin_orbit_coupling_eV": 8.41, "spin_orbit_coupling_included": false, "bare_ionisation_energy_eV": 10.48, "bare_electron_affinity_eV": 0.68}, "film": {"formula": "YSF", "space_group": "P6_3/mmc", "lattice_lengths_A": [4.027, 4.027, 16.708], "face": "(10-10)", "cells_in_the_ending": 1, "outer_planes_before_relaxing": "F, YS₂ at 1.2 Å, Y₂F₂ at 2.3 Å", "on_the_relaxed_bare_face": "each element's outermost atom lies at a depth of 0.0 Å for F, 0.6 Å for S and 1.0 Å for Y", "note": "The lattice lengths are the unstrained crystal's, and the bare levels the strained film's.", "hse06_gap_eV": 3.53, "r2scan_rvv10_gap_without_spin_orbit_coupling_eV": 2.94, "spin_orbit_coupling_included": true, "bare_ionisation_energy_eV": 7.06, "bare_electron_affinity_eV": 3.53}, "fit": "1 cell of YSF(10-10) on 3 of KMgF₃(110), with [1-210] along [001], in 66.2 Å² and 177 atoms; the film is strained by +0.3% and −1.9% in the plane and +1.0% along its normal", "values": {"valence_offset_eV": 4.79, "conduction_offset_eV": -1.48, "work_of_separation_J_per_m2": 0.71, "shortest_distance_across_A": 1.87, "interface_dipole_eV": 1.37, "alignment": "straddling (type I), with the lower conduction edge in YSF and the higher valence edge in YSF"}, "standard_errors": {}, "definitions": {"valence_offset_eV": "The film's valence edge less the substrate's.", "conduction_offset_eV": "The film's conduction edge less the substrate's.", "work_of_separation_J_per_m2": "The energy to part the interface into two relaxed slabs, with the film still strained.", "shortest_distance_across_A": "The shortest distance between an atom of the substrate and one of the film.", "interface_dipole_eV": "How far joining raises the film's levels against the substrate's, from where a common vacuum level puts them."}, "search": ["the learned potential PET-MAD, with D3's dispersion, relaxed 32 placings, and has a work of separation of 0.81 J/m² for this one", "KMgF₃ ends, before relaxing and in one cell of its face, in F, KMgF at 1.4 Å, F₂ at 2.8 Å (the cut goes through a plane of F₂, and leaves it partly filled, with F)", "YSF ends, before relaxing and in one cell of its face, in F, YS₂ at 1.2 Å, Y₂F₂ at 2.3 Å"], "other_endings": [], "bonding": "shortest distance across 1.87 Å (F–Mg, the film's atom first); contacts within 1.17 times their covalent radii and 0.7 Å of both atoms' shortest: F–Mg 1.5 per nm² at 1.87 Å, Y–F 6.0 per nm² at 2.29–2.82 Å, S–K 3.0 per nm² at 2.94–3.01 Å", "structure": {"cell_A": [[3.95, 0.0, 0.0], [0.0, 16.758, 0.0], [0.0, 0.0, 56.0]], "symbols": "F K Mg F F F K Mg F F F K Mg F F F K Mg F F F K Mg F F F K Mg F F F K Mg F F F K Mg F F F K Mg F F F K Mg F F F K Mg F F F K Mg F F F K Mg F F F K Mg F F F K Mg F F F K Mg F F F K Mg F F F K Mg F F F K Mg F F F K Mg F F F K Mg F F F Y S S Y Y F F Y S S F Y S S F Y Y F F Y S S F Y S S F Y Y F F Y S S F Y S S F Y Y F F Y S S F Y S S F Y Y F F Y S S F Y S S F Y Y F F Y S S F", "substrate_atoms": 105, "positions_from_the_learned_potential_A": [[1.98, 4.19, 7.25], [0.0, 16.63, 8.25], [1.98, 2.84, 8.54], [0.0, 2.56, 8.43], [1.97, 1.27, 9.73], [1.97, 4.09, 9.99], [3.95, 2.76, 11.3], [1.98, 16.75, 11.26], [0.0, 0.01, 11.27], [1.98, 4.19, 12.68], [1.98, 1.4, 12.68], [0.0, 0.0, 14.07], [1.98, 2.79, 14.07], [0.0, 2.79, 14.07], [1.98, 1.4, 15.47], [1.98, 4.19, 15.47], [0.0, 2.79, 16.87], [1.98, 0.0, 16.87], [0.0, 0.0, 16.87], [1.98, 4.19, 18.26], [1.98, 1.4, 18.26], [0.0, 0.0, 19.66], [1.98, 2.79, 19.66], [0.0, 2.79, 19.66], [1.97, 1.38, 21.06], [1.98, 4.21, 21.0], [3.95, 2.75, 22.36], [1.97, 16.73, 22.48], [3.95, 16.71, 22.48], [1.98, 4.16, 23.66], [1.97, 1.37, 23.82], [0.01, 0.08, 25.55], [1.96, 2.85, 25.06], [0.01, 2.9, 25.21], [2.01, 4.28, 26.36], [1.98, 9.77, 7.25], [0.0, 5.45, 8.25], [1.98, 8.43, 8.54], [0.0, 8.15, 8.43], [1.97, 6.86, 9.73], [1.97, 9.68, 9.99], [3.95, 8.35, 11.3], [1.98, 5.58, 11.26], [0.0, 5.6, 11.27], [1.98, 9.78, 12.68], [1.98, 6.98, 12.68], [0.0, 5.59, 14.07], [1.98, 8.38, 14.07], [0.0, 8.38, 14.07], [1.98, 6.98, 15.47], [1.98, 9.78, 15.47], [0.0, 8.38, 16.87], [1.98, 5.59, 16.87], [0.0, 5.59, 16.87], [1.98, 9.78, 18.26], [1.98, 6.98, 18.26], [0.0, 5.59, 19.66], [1.98, 8.38, 19.66], [0.0, 8.38, 19.66], [1.98, 7.03, 21.08], [1.97, 9.79, 21.14], [0.0, 8.4, 22.44], [1.98, 5.6, 22.37], [0.01, 5.63, 22.38], [1.98, 9.8, 24.06], [1.99, 6.92, 23.9], [0.03, 5.54, 25.03], [1.98, 8.29, 25.28], [0.0, 8.28, 25.19], [1.92, 8.94, 27.06], [1.98, 15.36, 7.25], [0.0, 11.04, 8.25], [1.98, 14.02, 8.54], [0.0, 13.74, 8.43], [1.97, 12.44, 9.73], [1.97, 15.26, 9.99], [3.95, 13.93, 11.3], [1.98, 11.17, 11.26], [0.0, 11.18, 11.27], [1.98, 15.36, 12.68], [1.98, 12.57, 12.68], [0.0, 11.17, 14.07], [1.98, 13.97, 14.07], [0.0, 13.97, 14.07], [1.98, 12.57, 15.47], [1.98, 15.36, 15.47], [0.0, 13.97, 16.87], [1.98, 11.17, 16.87], [0.0, 11.17, 16.87], [1.98, 15.36, 18.26], [1.98, 12.57, 18.26], [0.0, 11.17, 19.66], [1.98, 13.97, 19.66], [0.0, 13.97, 19.66], [1.97, 12.58, 21.17], [1.97, 15.32, 21.1], [3.95, 13.96, 22.5], [1.98, 11.18, 22.58], [0.0, 11.18, 22.62], [1.97, 15.35, 23.95], [1.96, 12.48, 24.15], [0.01, 10.99, 25.59], [1.97, 14.04, 25.34], [3.94, 13.77, 25.46], [1.94, 15.11, 26.92], [3.74, 11.76, 48.75], [1.76, 11.58, 47.71], [1.77, 14.38, 47.79], [1.76, 8.85, 47.98], [3.74, 15.6, 46.55], [3.74, 7.84, 46.57], [3.74, 3.2, 46.51], [3.74, 10.94, 46.43], [1.76, 3.33, 45.36], [1.76, 0.53, 45.52], [1.76, 6.09, 45.59], [1.76, 12.07, 45.5], [3.74, 11.63, 44.28], [3.74, 14.36, 44.18], [3.74, 8.9, 44.13], [3.74, 3.75, 44.15], [1.76, 15.88, 43.12], [1.76, 7.38, 43.12], [1.76, 2.84, 43.14], [1.76, 11.45, 43.18], [3.74, 3.24, 41.92], [3.73, 0.49, 41.91], [3.74, 5.98, 41.91], [3.74, 11.61, 41.93], [1.76, 11.61, 40.76], [1.76, 14.36, 40.77], [1.76, 8.87, 40.77], [1.76, 3.24, 40.76], [3.74, 15.8, 39.58], [3.74, 7.42, 39.58], [3.74, 3.23, 39.57], [3.74, 11.62, 39.59], [1.76, 3.24, 38.4], [1.76, 0.49, 38.39], [1.76, 5.98, 38.39], [1.76, 11.61, 38.4], [3.74, 11.61, 37.24], [3.74, 14.36, 37.25], [3.73, 8.87, 37.25], [3.74, 3.24, 37.23], [1.76, 15.8, 36.05], [1.76, 7.42, 36.06], [1.76, 3.23, 36.05], [1.76, 11.62, 36.07], [3.74, 3.24, 34.88], [3.73, 0.49, 34.86], [3.74, 5.98, 34.86], [3.74, 11.61, 34.88], [1.76, 11.61, 33.71], [1.76, 14.36, 33.72], [1.76, 8.87, 33.72], [1.76, 3.24, 33.71], [3.77, 15.83, 32.52], [3.75, 7.45, 32.49], [3.71, 3.29, 32.5], [3.75, 11.31, 32.52], [1.68, 3.3, 31.33], [1.81, 0.56, 31.5], [1.77, 6.04, 31.3], [1.78, 11.99, 31.4], [3.75, 11.68, 30.27], [3.85, 14.36, 30.17], [3.79, 8.99, 30.2], [3.61, 3.46, 30.15], [1.9, 15.91, 29.03], [1.83, 7.57, 28.91], [1.6, 3.39, 28.84], [1.81, 11.63, 28.96], [3.51, 3.29, 27.84], [3.89, 0.73, 28.52], [3.8, 6.11, 27.93], [2.08, 1.78, 26.59]], "relaxed_positions_A": [[1.98, 4.19, 7.25], [0.0, 16.63, 8.25], [1.98, 2.84, 8.54], [0.0, 2.56, 8.43], [1.97, 1.27, 9.73], [1.97, 4.09, 9.99], [3.95, 2.76, 11.3], [1.98, 16.75, 11.26], [0.0, 0.01, 11.27], [1.98, 4.19, 12.68], [1.98, 1.4, 12.68], [0.0, 0.0, 14.07], [1.98, 2.79, 14.07], [0.0, 2.79, 14.07], [1.98, 1.4, 15.47], [1.98, 4.19, 15.47], [0.0, 2.79, 16.87], [1.98, 0.0, 16.87], [0.0, 0.0, 16.87], [1.98, 4.19, 18.26], [1.98, 1.4, 18.26], [0.0, 0.0, 19.66], [1.98, 2.79, 19.66], [0.0, 2.79, 19.66], [1.98, 1.37, 21.05], [1.98, 4.23, 20.98], [3.95, 2.74, 22.38], [1.97, 16.72, 22.48], [3.95, 16.7, 22.46], [1.99, 4.15, 23.62], [1.98, 1.37, 23.79], [0.02, 0.09, 25.56], [1.97, 2.85, 25.04], [0.02, 2.89, 25.13], [2.04, 4.28, 26.32], [1.98, 9.77, 7.25], [0.0, 5.45, 8.25], [1.98, 8.43, 8.54], [0.0, 8.15, 8.43], [1.97, 6.86, 9.73], [1.97, 9.68, 9.99], [3.95, 8.35, 11.3], [1.98, 5.58, 11.26], [0.0, 5.6, 11.27], [1.98, 9.78, 12.68], [1.98, 6.98, 12.68], [0.0, 5.59, 14.07], [1.98, 8.38, 14.07], [0.0, 8.38, 14.07], [1.98, 6.98, 15.47], [1.98, 9.78, 15.47], [0.0, 8.38, 16.87], [1.98, 5.59, 16.87], [0.0, 5.59, 16.87], [1.98, 9.78, 18.26], [1.98, 6.98, 18.26], [0.0, 5.59, 19.66], [1.98, 8.38, 19.66], [0.0, 8.38, 19.66], [1.98, 7.03, 21.05], [1.98, 9.78, 21.13], [0.01, 8.42, 22.47], [1.99, 5.61, 22.37], [0.01, 5.64, 22.36], [1.98, 9.81, 24.06], [1.99, 6.92, 23.88], [0.04, 5.52, 25.04], [1.99, 8.29, 25.26], [0.01, 8.28, 25.18], [1.92, 9.0, 27.03], [1.98, 15.36, 7.25], [0.0, 11.04, 8.25], [1.98, 14.02, 8.54], [0.0, 13.74, 8.43], [1.97, 12.44, 9.73], [1.97, 15.26, 9.99], [3.95, 13.93, 11.3], [1.98, 11.17, 11.26], [0.0, 11.18, 11.27], [1.98, 15.36, 12.68], [1.98, 12.57, 12.68], [0.0, 11.17, 14.07], [1.98, 13.97, 14.07], [0.0, 13.97, 14.07], [1.98, 12.57, 15.47], [1.98, 15.36, 15.47], [0.0, 13.97, 16.87], [1.98, 11.17, 16.87], [0.0, 11.17, 16.87], [1.98, 15.36, 18.26], [1.98, 12.57, 18.26], [0.0, 11.17, 19.66], [1.98, 13.97, 19.66], [0.0, 13.97, 19.66], [1.97, 12.58, 21.14], [1.97, 15.33, 21.08], [3.95, 13.93, 22.54], [1.97, 11.18, 22.61], [-0.0, 11.17, 22.54], [1.97, 15.35, 23.95], [1.96, 12.51, 24.1], [0.04, 10.86, 26.08], [1.96, 14.02, 25.34], [3.93, 13.73, 25.47], [1.93, 15.11, 26.9], [3.72, 11.77, 48.74], [1.74, 11.59, 47.7], [1.75, 14.39, 47.78], [1.74, 8.86, 47.96], [3.72, 15.61, 46.54], [3.72, 7.85, 46.56], [3.72, 3.21, 46.49], [3.72, 10.96, 46.41], [1.74, 3.34, 45.34], [1.74, 0.54, 45.51], [1.74, 6.1, 45.57], [1.74, 12.08, 45.49], [3.72, 11.64, 44.27], [3.72, 14.38, 44.17], [3.72, 8.91, 44.11], [3.72, 3.76, 44.14], [1.74, 15.9, 43.1], [1.74, 7.39, 43.1], [1.74, 2.85, 43.12], [1.74, 11.46, 43.16], [3.72, 3.25, 41.91], [3.71, 0.51, 41.9], [3.72, 5.99, 41.9], [3.72, 11.62, 41.91], [1.74, 11.63, 40.75], [1.74, 14.37, 40.76], [1.74, 8.89, 40.76], [1.74, 3.25, 40.74], [3.72, 15.82, 39.56], [3.71, 7.44, 39.57], [3.72, 3.25, 39.56], [3.72, 11.63, 39.58], [1.74, 3.25, 38.39], [1.74, 0.51, 38.37], [1.74, 5.99, 38.37], [1.74, 11.62, 38.39], [3.72, 11.63, 37.22], [3.72, 14.37, 37.23], [3.71, 8.89, 37.23], [3.72, 3.25, 37.22], [1.74, 15.82, 36.04], [1.74, 7.44, 36.04], [1.74, 3.25, 36.03], [1.74, 11.63, 36.05], [3.72, 3.25, 34.86], [3.71, 0.51, 34.85], [3.72, 5.99, 34.85], [3.72, 11.62, 34.87], [1.74, 11.63, 33.7], [1.74, 14.37, 33.71], [1.74, 8.89, 33.71], [1.74, 3.25, 33.7], [3.75, 15.84, 32.52], [3.72, 7.46, 32.5], [3.69, 3.38, 32.5], [3.72, 11.38, 32.51], [1.67, 3.31, 31.36], [1.79, 0.57, 31.49], [1.75, 6.07, 31.27], [1.75, 11.93, 31.34], [3.71, 11.7, 30.27], [3.83, 14.37, 30.17], [3.78, 9.02, 30.17], [3.58, 3.42, 30.16], [1.89, 15.92, 29.04], [1.82, 7.57, 28.93], [1.56, 3.43, 28.82], [1.78, 11.65, 28.86], [3.47, 3.3, 27.88], [3.88, 0.73, 28.5], [3.79, 6.15, 27.91], [2.09, 1.78, 26.57]], "largest_force_eV_per_A": 0.052}, "notes_on_the_results": {"warnings": ["KMgF₃'s bare levels, and so the dipole, are those of its partly filled plane, and may be far from a real surface's. So may the line-up, where the crystals hardly bond.", "In the slab of YSF, the elements' potentials have shifted from the bulk's by amounts that differ by 0.25 eV, and their mean places its edges.", "The joined cell has rearranged, moving an atom of F in YSF by 1.5 Å, and another search could end elsewhere.", "The crystals have begun to react or mix, and the values include that. These atoms have lost at least half of their shortest bonds to their own crystal, and are bonded to the other: 1 F of YSF (from Y to Mg)."]}, "run_times": ["structure search with the learned potential PET-MAD and D3 (177 atoms): 622 s on 16 vCPUs (AMD EPYC).", "r²SCAN+rVV10 potentials and edges of a bulk crystal in our DFT code, 2 runs (5 to 12 atoms): 4 to 7 s each on 16 vCPUs (AMD EPYC).", "HSE06 band edges of a bulk crystal in our DFT code, 2 runs (5 to 12 atoms): 8 to 9 s each on 16 vCPUs (AMD EPYC, Intel Xeon).", "r²SCAN+rVV10 relaxation of a slab in our DFT code, 3 runs (72 to 177 atoms): 103 to 1,192 s each on 16 vCPUs (Intel Xeon).", "r²SCAN+rVV10 single point of a slab in our DFT code, 3 runs (72 to 177 atoms): 52 to 304 s each on 16 vCPUs (Intel Xeon)."]}